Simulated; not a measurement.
{"formula": "RhNb3S6", "space_group": "P6_322", "property": "plasma frequency and Fermi velocity", "method": {"name": "r²SCAN", "program": "The DFT code and BoltzTraP2 26.3.1", "known_error": "In our tests on 28 metals, its plasma frequencies missed the measured ones by 13% in the median and were mostly too high, most of all in the magnets Fe and FeSn, at 1.7 and 2.6 times the measured."}, "notes": ["BoltzTraP2 interpolated the bands from 5984 irreducible k-points. The sums over the Fermi surface are at 300 K, without spin–orbit coupling. The plasma frequency is Drude's, unscreened. All electrons are taken to have one mean free path λ, which isn't calculated. Correlations that make electrons heavier are left out."], "caution": "Some of these results are doubtful; see the notes after them.", "structure": {"cell": {"a": 5.79, "c": 12.027}, "sites": [["Rh", "2c", "1/3", "2/3", 0.25], ["Nb", "2a", 0, 0, 0], ["Nb", "4f", "1/3", "2/3", 0.5041], ["S", "12i", -0.0008, 0.3318, 0.6302]], "relaxed_in": "r²SCAN", "starting_structure": "a guess, made by putting other elements into another crystal's structure, and relaxing or resizing it with learned potentials"}, "values": {"plasma_frequency_eV": 1.41, "rms_fermi_velocity_1e5_m_per_s": 2.33, "resistivity_times_mean_free_path_1e-16_ohm_m2": 62.2, "lowest_plasma_frequency_eV": 1.33, "highest_plasma_frequency_eV": 1.57, "resistivity_times_mean_free_path_along_best_axis_1e-16_ohm_m2": 50.9, "resistivity_times_mean_free_path_along_worst_axis_1e-16_ohm_m2": 69.9}, "ground_state": {"method": "r²SCAN", "program": "dft", "energy_above_hull_meV_per_atom": 0, "magnetic_order": "none"}, "notes_on_the_results": {"notes": ["The plasma frequency is 1.33 eV in the ab plane and 1.57 along c, with a root mean square of 1.41. On their own k-mesh, these sums have 0.25 states per eV and atom at the Fermi level.", "The resistivity times λ is 69.9 × 10⁻¹⁶ Ω m² in the ab plane and 50.9 along c, with a harmonic mean of 62.2.", "In this method it has few carriers, whose number rests on a slight overlap of the bands, so these figures are only rough."]}, "run_times": {"this_property": ["r²SCAN single point with band energies, 18 runs (20 atoms, 196 k-points): from 14 s (bands at 30 k-points) to 2.2 min (bands at 1,197 k-points) on 16 vCPUs (AMD EPYC), summing to 24 min.", "BoltzTraP2, band interpolation and Boltzmann transport, 6 runs (20 atoms): from 2 s (5 bands, 30 irreducible k-points) to 45 s (6 bands, 2,304 irreducible k-points) on 4 vCPUs (AMD EPYC), summing to 63 s.", "BoltzTraP2, band interpolation and Boltzmann transport (20 atoms, 6 bands, 5,984 irreducible k-points): 3.2 min on 32 vCPUs (Intel Xeon).", "Together these used 8.3 vCPU-hours."]}}